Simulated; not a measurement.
{"formula": "ZnSb2", "space_group": "P4_32_12", "property": "band gap", "method": {"name": "HSE06, without phonons or spin–orbit coupling, but for the values that name the coupling", "program": "dft", "known_error": "In our tests on 150 semiconductors to which it gave 1 to 4 eV, HSE06 missed the measured gap by 0.3 eV on average, and was up to about 1 eV too narrow in ionic ones."}, "notes": ["HSE06's band edges were sought on its k-mesh, at points where the ground state's bands lie at or near their edges, and where its own levels pointed to a narrower gap. So a place that symmetry doesn't fix is usually taken from those bands, and is only rough.", "The change that spin–orbit coupling makes to the gap is from HSE06 made self-consistent with it.", "In our tests on 16 gaps under 4 eV, HSE06 with the coupling was 0.2 eV narrower than measured on average, and it can be 1 eV narrower in an ionic crystal.", "Coordinates of k are in the reciprocal axes of the conventional cell."], "values": {"band_gap_eV": 1.35, "gap_type": "indirect", "valence_top_at": "near k = (0.44, 0.44, 0)", "conduction_bottom_at": "near k = (0.19, 0.19, 0)", "least_direct_gap_eV": 1.42, "least_direct_gap_at": "M", "band_gap_with_spin_orbit_eV": 1.23, "least_direct_gap_with_spin_orbit_eV": 1.3}, "structure": {"cell": {"a": 5.919, "c": 20.995}, "sites": [["Zn", "8b", 0.1472, 0.3481, 0.1971], ["Sb", "8b", 0.0192, 0.9818, 0.6262], ["Sb", "8b", 0.1609, 0.6718, 0.452]], "relaxed_in": "r²SCAN+rVV10", "starting_structure": "a guess, made by putting other elements into another crystal's structure, and relaxing or resizing it with learned potentials"}, "ground_state": {"method": "r²SCAN+rVV10", "program": "dft", "energy_above_hull_meV_per_atom": 10, "band_gap_eV": 0.98, "band_gap_with_spin_orbit_eV": 0.9, "magnetic_order": "none"}, "notes_on_the_results": {"notes": ["The remaining notes are on the crystal's structure and ground state.", "The crystal lies 10 meV per atom above another structure of this formula, one built by analogy with a form of ZnAs₂, in space group P2_1/c."]}, "run_times": {"this_property": ["HSE06 single point with band energies (24 atoms, 18 k-points, bands at 6 k-points): 65 s on 32 vCPUs (AMD EPYC).", "HSE06 single point with band energies (24 atoms, 9 k-points, bands at 3 k-points): 66 s on 16 vCPUs (AMD EPYC).", "HSE06+SOC single point with band energies (24 atoms, 9 k-points, bands at 3 k-points): 28 min on 8 vCPUs (AMD EPYC).", "Together these used 4.7 vCPU-hours."]}}